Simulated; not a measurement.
{"property": "how strain changes a point defect's energies", "host": "polar orthorhombic HfO2", "formula": "HfO2", "defect": "Mg on a site of Hf paired with a vacancy of O", "symbol": "Mg_Hf–v_O", "method": "Plane-wave PAW DFT, in a supercell of 144 sites with one k-point away from Γ, Gaussian smearing of 0.01 eV and no symmetry, at 0 K and without vibrations, dispersion or spin–orbit coupling. Each charge starts from its own lowest site, structure and spin, which a search of many sites, rebonded shapes and random moves had found in r²SCAN and HSE06, without strain and with an older build. HSE06 relaxed the atoms to 0.005 eV/Å without strain, and to 0.01 at each strain of the series. DD-r²SCAN and r²SCAN each moved the atoms again, without strain. Each method has its own lattice and elastic constants, and its cutoff's middle is 510 eV in HSE06, 570 eV in DD-r²SCAN and 570 eV in r²SCAN. DD-r²SCAN is a dielectric-dependent global hybrid on r²SCAN, whose 21.2% of exact exchange is the inverse of r²SCAN's optical permittivity. Each relaxed cell was searched for lower electronic states, with an open shell's net spin held. A strained one starts from the unstrained structure and magnetic order, so another form may come lower under strain. Dipoles come from the stress less the perfect supercell's, averaged over the defect's own symmetry. Charged formation energies have Kumagai and Oba's correction, with r²SCAN's static permittivity and its slope in the strain. Their dipoles take the band edge's own slope, in place of the program's estimated offset.", "known_error": "Against measurements, and as a share of their mean size, HSE06 missed the volumes of 12 dopants in Si, Ge, GaAs and diamond by 20% on average, the pressure shifts of 16 levels in Si, Ge, GaAs and InP by 19%, and the traceless dipoles of 6 defects in Si and diamond by 26%, with every clear sign right. Most of those levels' shifts are largely the band's own. No other host was checked, and so no oxide or nitride.", "definitions": "Strain and stress are positive in tension. The conventional cell's a lies along x and its b in the plane of x and y, and tensors are listed as xx, yy, zz, yz, xz and xy. The elastic dipole is minus the formation energy's slope in the strain, with the atoms' chemical potentials fixed. The relaxation volume is that energy's slope in the pressure, where 1 Å³ is 6.24 meV/GPa. It's the crystal's change of volume at a fixed number of sites. An atom's listed neighbours are only its nearest, and may leave out bonds that are over about a tenth longer. So these volumes and the series leave out the new site that a vacancy's atom may take elsewhere, which its formation volume and enthalpy would include. A charged defect's values depend on where its electrons go, and have the Fermi level tied to the valence band's top unless they name the conduction band. Where a strain splits either edge, dipoles and slopes take its mean, while the series takes the highest valence state and the lowest conduction one. Under biaxial strain the crystal is a film on the named plane with a free face, and under uniaxial stress a bar along the named direction with free sides, both by linear elasticity. The values hold only for the printed form and its copies under the host's symmetry. Any form on an unlike site or along an unlike bond wasn't strained, though it can lie close in energy and have slopes of the other sign.", "notes": ["By the search it can also take the charge -4 and +2, at which it wasn't strained.", "All the methods share a supercell and k-point that needn't have the host's symmetry. Where an unpaired electron has nearly equal orbitals to choose from, that can pick one or turn the dipole."], "host_crystal": {"space_group": "Pca2_1", "a_b_c_Å": {"HSE06": [5.245, 5.034, 5.061], "DD-r²SCAN": [5.226, 5.017, 5.043], "r²SCAN": [5.246, 5.03, 5.059]}, "volume_per_atom_Å3": {"HSE06": 11.14, "DD-r²SCAN": 11.02, "r²SCAN": 11.12}, "bulk_modulus_GPa": {"HSE06": 222, "DD-r²SCAN": 235, "r²SCAN": 223}, "elastic_constants_in_HSE06_GPa": {"C11": 384, "C12": 146, "C13": 108, "C22": 425, "C23": 134, "C33": 416, "C44": 100, "C55": 93, "C66": 137}, "band_gap_eV": {"HSE06": 6.09, "DD-r²SCAN": 6.9, "r²SCAN": 4.94}, "gap_under_pressure_meV_per_GPa": {"HSE06": 8.8, "DD-r²SCAN": 11.3, "r²SCAN": 11.1}, "dipole_to_add_per_unit_charge_for_the_conduction_band_in_HSE06_eV": [-0.1, 2.9, 3.4, 0.0, 0.0, 0.0]}, "states": [{"charge": 0, "net_spin_μB": 0, "structure_in_HSE06": {"point_group_within_0.1_Å": "1", "in_words": "One Mg has 5 O at 2.03 to 2.14 Å and 1 O at 2.42 Å, and lies 0.31 Å from a site of Hf, which in the perfect crystal has 7 neighbours at a mean 2.15 Å. A site of O, which in the perfect crystal has 3 neighbours at a mean 2.10 Å, is empty, with 1 Mg at 2.34 Å and 2 Hf at 2.34 to 2.36 Å from its middle. The host's other largest moves are O by 0.35 Å.", "nearest_atoms_Å": ["Mg 0.52 0.95 0.44", "O 1.64 2.18 1.60", "O -1.03 1.76 1.53", "O 1.90 -0.33 -0.51", "O 1.49 2.19 -1.00", "O 0.91 -0.25 2.16", "O -1.22 -2.95 -0.99", "Hf 0.09 -2.02 -2.44", "Hf -2.46 -2.00 0.38", "O -1.23 1.73 -1.04"]}, "Bader_charges_and_volumes_in_HSE06": "Mg +1.76 e and 5.3 Å³; the perfect host's Hf +2.78 e and 9.7 Å³; the perfect host's O -1.39 e and 11.9 Å³", "elastic_dipole_eV": {"HSE06": [-2.5, -0.6, 4.5, 1.3, -0.6, 3.8], "DD-r²SCAN": [-3.1, -0.9, 4.6, 1.4, -0.9, 4.0], "r²SCAN": [-2.8, -0.8, 4.4, 1.5, -0.9, 3.8]}, "relaxation_volume_Å3": {"HSE06": 0.3, "DD-r²SCAN": 0.2, "r²SCAN": 0.2}, "slopes_of_the_formation_energy": {"meV_per_%_of_biaxial_strain": {"(0 0 1)": {"HSE06": 57, "DD-r²SCAN": 67, "r²SCAN": 62}}, "meV_per_%_of_strain_under_uniaxial_stress": {"[1 0 0]": {"HSE06": 31, "DD-r²SCAN": 36, "r²SCAN": 33}}}}, {"charge": -1, "net_spin_μB": 1, "structure_in_HSE06": {"point_group_within_0.04_Å": "1", "in_words": "One Mg has 5 O at 2.08 to 2.21 Å and 1 O at 2.47 Å, and lies 0.20 Å from a site of Hf, which in the perfect crystal has 7 neighbours at a mean 2.15 Å. A site of O, which in the perfect crystal has 3 neighbours at a mean 2.10 Å, is empty, with 1 Mg at 2.21 Å and 2 Hf at 2.21 to 2.23 Å from its middle. The largest moments, in μB, are 0.28 on Hf, 0.24 on Hf and 0.10 on Mg.", "nearest_atoms_Å": ["Mg 0.49 0.89 0.43", "O -1.02 1.80 1.53", "O 1.64 2.21 1.59", "O 2.03 -0.24 -0.48", "O 0.94 -0.20 2.19", "O 1.49 2.24 -1.00", "Hf 0.06 -1.91 -2.32", "Hf -2.32 -1.91 0.32", "O -1.25 1.85 -1.05"]}, "Bader_charges_and_volumes_in_HSE06": "Mg +1.75 e and 5.4 Å³", "elastic_dipole_eV": {"HSE06": [-2.9, 1.7, 3.3, 0.9, 0.7, 1.8], "DD-r²SCAN": [-3.1, 1.7, 3.4, 0.9, 0.7, 1.9], "r²SCAN": [-3.1, 1.5, 3.4, 0.9, 0.5, 1.8]}, "relaxation_volume_Å3": {"HSE06": 0.4, "DD-r²SCAN": 0.4, "r²SCAN": 0.4}, "relaxation_volume_with_the_Fermi_level_at_the_conduction_band_Å3": {"HSE06": -1.0, "DD-r²SCAN": -1.4, "r²SCAN": -1.4}, "slopes_of_the_formation_energy": {"meV_per_%_of_biaxial_strain": {"(0 0 1)": {"HSE06": 32, "DD-r²SCAN": 34, "r²SCAN": 36}}, "meV_per_%_of_strain_under_uniaxial_stress": {"[1 0 0]": {"HSE06": 39, "DD-r²SCAN": 42, "r²SCAN": 41}}}}, {"charge": -2, "net_spin_μB": 0, "structure_in_HSE06": {"point_group_within_0.1_Å": "1", "in_words": "One Mg has 6 O at 2.05 to 2.26 Å, and lies 0.18 Å from a site of Hf, which in the perfect crystal has 7 neighbours at a mean 2.15 Å. A site of O, which in the perfect crystal has 4 neighbours at a mean 2.18 Å, is empty, with 3 Hf at 2.05 to 2.16 Å and 1 Mg at 2.42 Å from its middle.", "nearest_atoms_Å": ["Mg 0.82 0.54 0.70", "Hf -2.18 0.38 -1.95", "O -0.17 2.10 -0.19", "Hf -1.88 -1.86 0.50", "O 1.31 1.45 2.52", "O -0.69 -0.53 1.73", "O 2.51 1.48 -0.19", "Hf 0.39 -1.88 -1.89", "O 2.00 -0.94 1.86", "O 1.79 -0.94 -0.72"]}, "Bader_charges_and_volumes_in_HSE06": "Mg +1.76 e and 5.0 Å³", "elastic_dipole_eV": {"HSE06": [-3.8, 2.0, -0.9, 2.0, 1.8, 2.6], "DD-r²SCAN": [-3.5, 2.1, -1.0, 2.3, 2.0, 2.6], "r²SCAN": [-3.7, 1.7, -1.1, 2.1, 1.8, 2.6]}, "relaxation_volume_Å3": {"HSE06": -0.8, "DD-r²SCAN": -0.7, "r²SCAN": -0.9}, "relaxation_volume_with_the_Fermi_level_at_the_conduction_band_Å3": {"HSE06": -3.7, "DD-r²SCAN": -4.3, "r²SCAN": -4.4}, "slopes_of_the_formation_energy": {"meV_per_%_of_biaxial_strain": {"(0 0 1)": {"HSE06": 13, "DD-r²SCAN": 9, "r²SCAN": 13}}, "meV_per_%_of_strain_under_uniaxial_stress": {"[1 0 0]": {"HSE06": 43, "DD-r²SCAN": 40, "r²SCAN": 40}}}}], "levels": [{"transition": "(0/-1)", "above_the_valence_band_eV": {"HSE06": 4.5, "DD-r²SCAN": 4.88, "r²SCAN": 3.67}, "growth_of_its_distance_from_the_valence_band_meV_per_GPa": {"HSE06": 0, "DD-r²SCAN": 1, "r²SCAN": 1}, "growth_of_its_distance_from_the_conduction_band_meV_per_GPa": {"HSE06": 8, "DD-r²SCAN": 10, "r²SCAN": 10}}, {"transition": "(-1/-2)", "notes": ["These charges' lowest forms are different centres, on unlike sites, along unlike axes or with their parts exchanged. So this level and its shifts hold only if the defect can move from one to the other."], "above_the_valence_band_eV": {"HSE06": 4.63, "DD-r²SCAN": 5.1, "r²SCAN": 3.83}, "growth_of_its_distance_from_the_valence_band_meV_per_GPa": {"HSE06": -8, "DD-r²SCAN": -7, "r²SCAN": -8}, "growth_of_its_distance_from_the_conduction_band_meV_per_GPa": {"HSE06": 17, "DD-r²SCAN": 18, "r²SCAN": 19}}], "agreement_of_the_methods": "Each of the defect's volumes and slopes has 3 methods. Of the 12 that aren't close to zero, they agree on every sign, and their range is a median 14% of the largest size. They agree on the order of the charges' volumes.", "series_in_HSE06": {"hydrostatic_pressure": {"volume_change_%": [-1.5, 0.0, 1.5], "pressure_GPa": [3.48, 0.0, -3.15], "band_gap_eV": [6.121, 6.085, 6.062], "charge_0": {"change_in_formation_energy_meV": [-1, 0, -16], "mean_distance_from_Mg_to_its_5_nearest_O_Å": [2.089, 2.093, 2.095], "mean_distance_from_an_empty_site_of_O_to_its_neighbours_Å": [2.326, 2.346, 2.367]}, "charge_-1": {"change_in_formation_energy_meV": [2, 0, -15], "mean_distance_from_Mg_to_its_5_nearest_O_Å": [2.124, 2.128, 2.13], "mean_distance_from_an_empty_site_of_O_to_its_neighbours_Å": [2.196, 2.215, 2.236]}, "charge_-2": {"change_in_formation_energy_meV": [-18, 0, 15], "mean_distance_from_Mg_to_its_6_nearest_O_Å": [2.131, 2.144, 2.157], "mean_distance_from_an_empty_site_of_O_to_its_neighbours_Å": [2.161, 2.176, 2.191]}, "(0/-1)_above_the_valence_band_eV": [4.505, 4.502, 4.503], "(-1/-2)_between_different_centres_above_the_valence_band_eV": [4.611, 4.631, 4.662]}, "biaxial_strain_on_(0 0 1)": {"strain_%": [-2.0, -1.0, 0.0, 1.0, 2.0], "stress_GPa": [-10.51, -5.04, 0.0, 4.52, 8.34], "volume_change_per_unit_strain": 1.42, "band_gap_eV": [6.093, 6.098, 6.085, 6.081, 6.102], "rise_of_the_valence_top_beyond_its_mean_slope_meV": [17, -2, 0, -3, -18], "charge_0": {"change_in_formation_energy_meV": [-191, -76, 0, 37, 33], "mean_distance_from_Mg_to_its_5_nearest_O_Å": [2.092, 2.094, 2.093, 2.091, 2.088], "mean_distance_from_an_empty_site_of_O_to_its_neighbours_Å": [2.303, 2.324, 2.346, 2.369, 2.391]}, "charge_-1": {"change_in_formation_energy_meV": [-156, -48, 0, 15, 6], "mean_distance_from_Mg_to_its_5_nearest_O_Å": [2.13, 2.129, 2.128, 2.125, 2.121], "mean_distance_from_an_empty_site_of_O_to_its_neighbours_Å": [2.174, 2.194, 2.215, 2.237, 2.257]}, "charge_-2": {"change_in_formation_energy_meV": [-126, -24, 0, 3, 1], "mean_distance_from_Mg_to_its_6_nearest_O_Å": [2.12, 2.132, 2.144, 2.155, 2.164], "mean_distance_from_an_empty_site_of_O_to_its_neighbours_Å": [2.146, 2.162, 2.176, 2.19, 2.203]}, "(0/-1)_above_the_valence_band_eV": [4.536, 4.53, 4.502, 4.48, 4.475], "(-1/-2)_between_different_centres_above_the_valence_band_eV": [4.661, 4.656, 4.631, 4.619, 4.626]}, "uniaxial_stress_along_[1 0 0]": {"strain_%": [-1.0, 0.0, 1.0], "stress_GPa": [-3.36, 0.0, 3.11], "volume_change_per_unit_strain": 0.54, "band_gap_eV": [6.071, 6.085, 6.102], "charge_0": {"change_in_formation_energy_meV": [-38, 0, 24], "mean_distance_from_Mg_to_its_5_nearest_O_Å": [2.095, 2.093, 2.09], "mean_distance_from_an_empty_site_of_O_to_its_neighbours_Å": [2.335, 2.346, 2.356]}, "charge_-1": {"change_in_formation_energy_meV": [-46, 0, 33], "mean_distance_from_Mg_to_its_5_nearest_O_Å": [2.128, 2.128, 2.125], "mean_distance_from_an_empty_site_of_O_to_its_neighbours_Å": [2.208, 2.215, 2.223]}, "charge_-2": {"change_in_formation_energy_meV": [-46, 0, 38], "mean_distance_from_Mg_to_its_6_nearest_O_Å": [2.142, 2.144, 2.146], "mean_distance_from_an_empty_site_of_O_to_its_neighbours_Å": [2.17, 2.176, 2.182]}, "(0/-1)_above_the_valence_band_eV": [4.494, 4.502, 4.512], "(-1/-2)_between_different_centres_above_the_valence_band_eV": [4.63, 4.631, 4.636]}}, "run_times": ["HSE06 relaxation and search for lower states of the perfect supercell, in the DFT code (144 atoms): 43 s on one H200.", "HSE06 relaxation and search for lower states, in the DFT code, 3 runs (143 atoms): 35 to 40 s each on one H200.", "HSE06 relaxations and searches for lower states under strain of the perfect supercell, in the DFT code, 3 runs (144 atoms): 71 to 142 s each on one H200.", "HSE06 relaxations and searches for lower states under strain, in the DFT code, 3 runs (143 atoms): 220 to 517 s each on one H200.", "DD-r²SCAN relaxation and search for lower states of the perfect supercell, in the DFT code (144 atoms): 57 s on one H100.", "DD-r²SCAN relaxation and search for lower states, in the DFT code, 3 runs (143 atoms): 51 to 64 s each on one H200.", "r²SCAN relaxation and search for lower states of the perfect supercell, in the DFT code (144 atoms): 171 s on 16 vCPUs (AMD EPYC).", "r²SCAN relaxation and search for lower states, in the DFT code, 3 runs (143 atoms): 158 to 288 s each on 16 vCPUs (AMD EPYC)."]}